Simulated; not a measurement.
{"formula": "Ta3WRu2", "space_group": "Imma", "property": "orbital make-up of the electronic states", "method": {"name": "r²SCAN, with Löwdin's projections of the states", "program": "our DFT code", "known_error": "In our tests on 61 crystals, our DFT code and VASP agreed within 0.05 eV on a centre and 1 point on a share nine times in ten, but another choice of orbitals often changes a share by 10 to 60% of itself, and typically moves a centre by 0.1 eV, or by 0.3 for an early metal's d and 0.7 for a metal's p."}, "notes": ["Our DFT code projects the states on free atoms' orbitals, made orthogonal by Löwdin's method, and our own script averages over energy, so counts and shares are approximate.", "A shell's centre is the mean energy of the middle 80% of its filled states, over all its element's atoms, and its marks are the means around their 10% and 90% points. Its count includes its share of the bonds, so a formally empty shell has one too.", "Energies are from the Fermi level, and states are counted down to −12 eV, or −17 for Ta 5d and W 5d. A shell may have gaps between its marks, so its centre is a mean and needn't be a level. Weight in a distant band can pull a mark far out, and the centre too.", "Densities of states are of both spins, and are converged to about 5%, except beside narrow peaks and in dips. Those at the Fermi level are averaged over about 0.1 eV, so beside a steep edge they take in its tail.", "The rest of the states lies in shells that aren't named, such as most elements' outer s, or in no orbital, as between the atoms. Most metals' empty p shells aren't projected on, so their neighbours' counts and shares take in part of that weight.", "These states are calculated without spin–orbit coupling, which would split Ta 5d and W 5d."], "structure": {"cell": {"a": 4.478, "b": 6.386, "c": 13.46}, "sites": [["Ta", "4a", 0, 0, 0], ["Ta", "8h", 0, 0.0026, 0.3325], ["W", "4e", 0, 0.25, 0.1645], ["Ru", "4e", 0, 0.25, 0.5036], ["Ru", "4e", 0, 0.25, 0.8334]], "relaxed_in": "r²SCAN", "starting_structure": "a guess, made by putting other elements into another crystal's structure, and relaxing or resizing it with learned potentials"}, "values": {"filled_shells": {"Ta 5d": {"electrons_per_atom": 3.8, "centre_eV": -3.46, "lower_mark_eV": -5.5, "upper_mark_eV": -1.3}, "W 5d": {"electrons_per_atom": 5.1, "centre_eV": -2.89, "lower_mark_eV": -5.2, "upper_mark_eV": -1.2}, "Ru 4d": {"electrons_per_atom": 7.3, "centre_eV": -3.65, "lower_mark_eV": -5.4, "upper_mark_eV": -1.8}}, "states_at_the_fermi_level_per_eV_per_atom": 0.55, "mean_states_per_eV_per_atom_in_ranges_from_the_fermi_level": {"−1.5 to 0 eV": 0.4, "−0.3 to 0 eV": 0.35, "0 to 0.3 eV": 0.92, "0 to 1.5 eV": 1.17}, "shares_at_the_fermi_level_percent": {"Ta 5d": 48, "Ru 4d": 38, "W 5d": 6, "the rest": 9}, "states_at_the_fermi_level_per_eV_per_atom_of_its_element": {"Ta 5d": 0.53, "W 5d": 0.2, "Ru 4d": 0.62}}, "ground_state": {"method": "r²SCAN", "program": "our DFT code", "energy_above_hull_meV_per_atom": 9, "magnetic_order": "none"}, "notes_on_the_results": {"notes": ["Within 1.5 eV of the Fermi level the density of states, per eV and atom and averaged over about 0.1 eV, is highest (1.35) at +0.75 eV. Within 1.5 eV of the Fermi level it is lowest (0.24) at −0.65 eV."]}, "run_times": {"this_property": ["Our DFT code, r²SCAN single point with density of states (12 atoms, 9×9×9 k-mesh, 16×16×16 k-mesh for the density of states): 71 s on 16 vCPUs (AMD EPYC)."]}}